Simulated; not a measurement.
{"material": "P-4m2 InGaAs₂(100) [zincblende (110)] on P-3m1 CaZn₂As₂(10-11)", "family": "junctions of semiconductors and insulators", "design": {"substrate": "CaZn2As2", "film": "InGaAs2", "fit": 1}, "method": "One abrupt interface between two stoichiometric slabs in vacuum, at 0 K, with the film strained to the substrate. Indices are on the axes of each space group's standard setting. Each crystal was relaxed beforehand in r²SCAN+rVV10 in VASP. The learned potential PET-MAD ranked its faces and endings, and with D3 chose the arrangement, and but for magnetic metals and some other magnets set the film's thinning and inner displacements and each slab's far face, which DFT holds as they are. r²SCAN+rVV10 in our DFT code (PAW, 480 eV, dipole correction) relaxed up to 6 Å on each side of the interface, and the same atoms of each slab alone, for up to three pairs of endings. The values are those of the pair with the highest work of separation less the cost of its two cuts, which is the potential's less what the bare slabs gain in DFT. Band edges are those of the unstrained bulk crystals in HSE06, plus any spin–orbit shift from r²SCAN in VASP, lined up by the atoms' potentials in each slab's middle, and followed to the interface along any field there.", "check_against_measurements": {"summary": "The valence offsets were compared with published measurements on 103 pairs, whatever face was measured, and the conduction offsets on 40, many of them derived from measured gaps. They were 0.91 and 0.93 eV off (root mean square). Half of the valence offsets were within 0.38 eV, but 19 missed by over 1 eV, and the worst by 3.9 eV. Sorted afterwards, those with a face that is said to be made neutral by a partly filled plane, or with a warning of a field, did no better than predicting no change, and those with a gap of over 6 eV were about 1.2 eV off. The work and the dipole are unchecked. About a fifth of the library was added after this comparison: most of its magnets, ordered alloys and semimetals, every crystal of over 24 atoms, and those with Pr, Nd or a noble gas.", "properties": {"valence offset": {"bar": "missed, with a mean error in a change of 0.92 eV, against a bar of 0.35 and 1.76 for predicting no change", "least_change_taken_as_resolved": "0.95 eV"}, "conduction offset": {"bar": "missed, with a mean error in a change of 0.70 eV, against a bar of 0.35 and 1.42 for predicting no change", "least_change_taken_as_resolved": "0.95 eV"}}}, "warnings": ["Under this face, InGaAs₂'s ordered cell has planes with unlike shares of In and Ga, where a random alloy's are alike. So its bare levels and the values belong to this ordering and ending, and needn't be the alloy's.", "InGaAs₂ is a small ordered cell, which stands for a crystal whose mixed atoms are usually disordered. Its gap and band edges may differ from a random one's by a few tenths of an eV.", "Nothing tests how far the two crystals would react in time, or whether this interface could be grown. Other faces, endings or oxygen contents can give very different values."], "caution": "Some of these results are doubtful; see the notes after them.", "substrate": {"formula": "CaZn2As2", "space_group": "P-3m1", "lattice_lengths_A": [4.134, 4.134, 6.963], "face": "(10-11)", "cells_in_the_ending": 1, "outer_planes_before_relaxing": "Zn, CaAs at 0.8 Å, As at 1.2 Å, Zn at 1.9 Å", "on_the_relaxed_bare_face": "each element's outermost atom lies at a depth of 0.0 Å for Zn, 0.1 Å for As and 0.4 Å for Ca", "hse06_gap_eV": 1.21, "r2scan_rvv10_gap_without_spin_orbit_coupling_eV": 0.89, "spin_orbit_coupling_included": true, "bare_ionisation_energy_eV": 4.01, "bare_electron_affinity_eV": 2.79}, "film": {"formula": "InGaAs2", "space_group": "P-4m2", "lattice_lengths_A": [4.129, 4.129, 5.929], "face": "(100)", "cells_in_the_ending": 1, "outer_planes_before_relaxing": "InAs, GaAs at 2.1 Å", "on_the_relaxed_bare_face": "each element's outermost atom lies at a depth of 0.0 Å for As, 0.6 Å for In and 2.2 Å for Ga", "note": "The lattice lengths are the unstrained crystal's, and the bare levels the strained film's.", "hse06_gap_eV": 0.56, "r2scan_rvv10_gap_without_spin_orbit_coupling_eV": 0.33, "spin_orbit_coupling_included": true, "bare_ionisation_energy_eV": 4.93, "bare_electron_affinity_eV": 4.37}, "fit": "4 cells of InGaAs₂(100) on 3 of CaZn₂As₂(10-11), with [010] along [2-1-1-3], in 97.1 Å² and 201 atoms; the film is strained by +3.7% and −4.4% in the plane and +0.1% along its normal", "values": {"valence_offset_eV": -0.31, "conduction_offset_eV": -0.97, "work_of_separation_J_per_m2": 0.51, "shortest_distance_across_A": 2.47, "interface_dipole_eV": 0.61, "alignment": "staggered (type II), with the lower conduction edge in InGaAs₂ and the higher valence edge in CaZn₂As₂"}, "standard_errors": {"valence_offset_eV": 0.2, "conduction_offset_eV": 0.2, "interface_dipole_eV": 0.2}, "definitions": {"valence_offset_eV": "The film's valence edge less the substrate's.", "conduction_offset_eV": "The film's conduction edge less the substrate's.", "work_of_separation_J_per_m2": "The energy to part the interface into two relaxed slabs, with the film still strained.", "shortest_distance_across_A": "The shortest distance between an atom of the substrate and one of the film.", "interface_dipole_eV": "How far joining raises the film's levels against the substrate's, from where a common vacuum level puts them.", "standard_errors": "Rough allowances for tied endings, a field in a slab, charge in r²SCAN's bands or a semimetal's gap on the k-mesh. They aren't statistical, and leave out the method's own error."}, "search": ["the learned potential PET-MAD, with D3's dispersion, relaxed 32 placings of 2 pairs of endings, and has a work of separation of 0.53 J/m² for this one", "CaZn₂As₂ ends, before relaxing and in one cell of its face, in Zn, CaAs at 0.8 Å, As at 1.2 Å, Zn at 1.9 Å", "InGaAs₂ ends, before relaxing and in one cell of its face, in InAs, GaAs at 2.1 Å", "InGaAs₂'s indices are on its ordered cell's axes, and its (100) is the (110) face of its parent zincblende"], "other_endings": ["in the same DFT with InGaAs₂ ending in GaAs, InAs at 2.1 Å, which ranks 0.17 J/m² behind: valence offset −0.87 eV, conduction offset −1.53 eV, dipole +0.29 eV and work of separation 0.34 J/m², with a bare ionisation energy of 5.17 eV for InGaAs₂ and As–Zn nearest across (its joined cell's furthest atom, of Ga, moved 0.62 Å; less sure, for charge in r²SCAN's own bands)"], "bonding": "shortest distance across 2.47 Å (As–Zn, the film's atom first); contacts within 1.17 times their covalent radii and 0.7 Å of both atoms' shortest: As–Zn 2.1 per nm² at 2.47–2.49 Å, In–As 2.1 per nm² at 2.83–2.95 Å, As–Ca 2.1 per nm² at 2.98–3.02 Å, In–Zn 1.0 per nm² at 3.05 Å, In–Ca 1.0 per nm² at 3.71 Å", "structure": {"cell_A": [[2.067, 7.829, 0.0], [-12.401, 0.0, 0.0], [0.0, 0.0, 60.48]], "symbols": "Zn As Ca As Zn Zn As Ca As Zn Zn As Ca As Zn Zn As Ca As Zn Zn As Ca As Zn Zn As Ca As Zn Zn As Ca As Zn Zn As Ca As Zn Zn As Ca As Zn Zn As Ca As Zn Zn As Ca As Zn Zn As Ca As Zn Zn As Ca As Zn Zn As Ca As Zn Zn As Ca As Zn Zn As Ca As Zn Zn As Ca As Zn Zn As Ca As Zn Zn As Ca As Zn Zn As Ca As Zn Zn As Ca As Zn Ga As In As Ga As In As Ga As In As Ga As In As Ga As In As Ga As In As Ga As In As Ga As In As Ga As In As Ga As In As Ga As In As Ga As In As Ga As In As Ga As In As Ga As In As Ga As In As Ga As In As Ga As In As Ga As In As Ga As In As Ga As In As Ga As In As Ga As In As Ga As In As", "substrate_atoms": 105, "positions_from_the_learned_potential_A": [[-8.27, 2.44, 7.5], [-6.21, 3.7, 7.62], [-8.28, 5.82, 7.94], [-8.28, 0.1, 8.07], [-6.21, 1.23, 8.97], [-6.2, 4.06, 10.12], [-8.27, 5.31, 10.85], [-6.2, 7.47, 11.09], [-6.2, 1.79, 11.38], [-8.27, 3.03, 12.04], [-8.27, 5.73, 13.33], [-6.2, 6.96, 14.04], [-6.2, 1.28, 14.28], [-8.27, 3.43, 14.52], [-6.2, 4.66, 15.22], [-6.2, 7.37, 16.52], [-6.2, 0.77, 17.22], [-8.27, 2.92, 17.46], [-6.2, 5.07, 17.7], [-8.27, 6.3, 18.41], [-6.2, 1.18, 19.7], [-8.27, 2.41, 20.41], [-6.2, 4.56, 20.65], [-8.27, 6.7, 20.88], [-8.27, 0.11, 21.59], [-8.27, 2.81, 22.88], [-6.19, 4.01, 23.6], [-8.24, 6.2, 23.74], [-8.24, 0.54, 24.08], [-6.19, 1.75, 24.84], [-6.21, 4.58, 26.05], [-8.25, 5.89, 26.57], [-8.3, 0.11, 27.1], [-6.19, 2.29, 27.42], [-8.38, 3.76, 27.74], [-4.14, 2.44, 7.5], [-2.07, 3.7, 7.62], [-4.14, 5.82, 7.94], [-4.14, 0.1, 8.07], [-2.07, 1.23, 8.97], [-2.07, 4.06, 10.12], [-4.14, 5.31, 10.85], [-2.07, 7.47, 11.09], [-2.07, 1.79, 11.38], [-4.13, 3.03, 12.04], [-4.13, 5.73, 13.33], [-2.07, 6.96, 14.04], [-2.07, 1.28, 14.28], [-4.13, 3.43, 14.52], [-2.07, 4.66, 15.22], [-2.07, 7.37, 16.52], [-2.07, 0.77, 17.22], [-4.13, 2.92, 17.46], [-2.07, 5.07, 17.7], [-4.13, 6.3, 18.41], [-2.07, 1.18, 19.7], [-4.13, 2.41, 20.41], [-2.07, 4.56, 20.65], [-4.13, 6.7, 20.88], [-4.13, 0.11, 21.59], [-4.13, 2.81, 22.88], [-2.08, 4.04, 23.64], [-4.16, 6.19, 23.9], [-4.15, 0.48, 24.09], [-2.05, 1.67, 24.69], [-2.16, 4.57, 26.1], [-4.22, 5.69, 26.99], [-2.17, 7.83, 27.13], [-2.05, 1.99, 27.13], [-4.02, 3.42, 28.03], [-0.0, 2.44, 7.5], [-10.34, 3.7, 7.62], [-0.01, 5.82, 7.94], [-0.01, 0.1, 8.07], [-10.34, 1.23, 8.97], [-10.33, 4.06, 10.12], [-0.0, 5.31, 10.85], [-10.34, 7.47, 11.09], [-10.34, 1.79, 11.38], [0.0, 3.03, 12.04], [-0.0, 5.73, 13.33], [-10.33, 6.96, 14.04], [-10.33, 1.28, 14.28], [-0.0, 3.43, 14.52], [-10.33, 4.66, 15.22], [-10.33, 7.37, 16.52], [-10.33, 0.77, 17.22], [0.0, 2.92, 17.46], [-10.33, 5.07, 17.7], [0.0, 6.3, 18.41], [-10.33, 1.18, 19.7], [0.0, 2.41, 20.41], [-10.33, 4.56, 20.65], [-0.0, 6.7, 20.88], [0.0, 0.11, 21.59], [-0.0, 2.81, 22.88], [-10.35, 4.1, 23.49], [-0.01, 6.18, 23.85], [0.03, 0.5, 24.03], [-10.31, 1.8, 24.69], [-10.29, 4.59, 25.93], [0.02, 5.64, 27.04], [-12.27, 0.04, 26.98], [-10.26, 2.28, 27.11], [-0.01, 3.23, 27.3], [-4.15, 3.52, 52.19], [-4.71, 5.78, 52.98], [-6.05, 6.36, 50.75], [-2.47, 2.92, 50.54], [-3.78, 3.41, 48.5], [-4.62, 5.78, 48.57], [-6.08, 6.38, 46.47], [-2.48, 2.93, 46.47], [-3.76, 3.42, 44.4], [-4.59, 5.78, 44.41], [-6.08, 6.38, 42.34], [-2.48, 2.93, 42.34], [-3.76, 3.42, 40.27], [-4.59, 5.78, 40.27], [-6.08, 6.38, 38.21], [-2.48, 2.93, 38.21], [-3.76, 3.42, 36.14], [-4.59, 5.78, 36.14], [-6.14, 6.46, 34.14], [-2.38, 2.88, 34.18], [-3.7, 3.48, 32.26], [-4.49, 5.78, 32.23], [-6.14, 6.11, 30.32], [-2.66, 3.34, 30.1], [-10.87, 1.56, 52.19], [0.98, 3.82, 52.98], [-0.37, 4.4, 50.75], [-9.19, 0.96, 50.54], [-10.5, 1.46, 48.5], [-11.34, 3.82, 48.57], [-0.39, 4.42, 46.47], [-9.2, 0.97, 46.47], [-10.48, 1.46, 44.4], [-11.3, 3.82, 44.41], [-0.39, 4.42, 42.34], [-9.2, 0.97, 42.34], [-10.48, 1.46, 40.27], [-11.3, 3.82, 40.27], [-0.39, 4.42, 38.21], [-9.2, 0.97, 38.21], [-10.48, 1.46, 36.14], [-11.3, 3.82, 36.14], [-0.29, 4.38, 33.99], [-9.25, 1.05, 34.04], [-10.45, 1.36, 31.88], [-11.36, 3.78, 31.75], [-0.52, 4.86, 29.85], [-9.17, 0.62, 29.89], [-3.12, 7.44, 52.19], [-5.74, 1.87, 52.98], [-7.08, 2.44, 50.75], [-1.44, 6.83, 50.54], [-2.75, 7.33, 48.5], [-5.66, 1.86, 48.57], [-7.11, 2.46, 46.47], [-1.45, 6.84, 46.47], [-2.73, 7.33, 44.4], [-5.62, 1.87, 44.41], [-7.11, 2.46, 42.34], [-1.45, 6.84, 42.34], [-2.73, 7.33, 40.27], [-5.62, 1.87, 40.27], [-7.11, 2.46, 38.21], [-1.45, 6.84, 38.21], [-2.73, 7.33, 36.14], [-5.62, 1.87, 36.14], [-7.13, 2.53, 34.08], [-1.34, 6.8, 34.15], [-2.64, 7.36, 32.19], [-5.51, 1.85, 32.15], [-7.07, 2.11, 30.13], [-1.73, 7.13, 29.96], [-9.83, 5.48, 52.19], [2.01, 7.74, 52.98], [-1.4, 0.49, 50.75], [-8.15, 4.87, 50.54], [-9.47, 5.37, 48.5], [-10.31, 7.73, 48.57], [-1.42, 0.5, 46.47], [-8.17, 4.88, 46.47], [-9.44, 5.37, 44.4], [-10.27, 7.74, 44.41], [-1.42, 0.5, 42.34], [-8.17, 4.88, 42.34], [-9.44, 5.37, 40.27], [-10.27, 7.74, 40.27], [-1.42, 0.5, 38.21], [-8.17, 4.88, 38.21], [-9.44, 5.37, 36.14], [-10.27, 7.74, 36.14], [-1.32, 0.47, 34.0], [-8.22, 4.94, 34.05], [-9.49, 5.28, 31.92], [-10.31, 7.72, 31.76], [-1.82, 0.92, 30.11], [-8.09, 4.5, 30.06]], "relaxed_positions_A": [[-8.27, 2.44, 7.5], [-6.21, 3.7, 7.62], [-8.28, 5.82, 7.94], [-8.28, 0.1, 8.07], [-6.21, 1.23, 8.97], [-6.2, 4.06, 10.12], [-8.27, 5.31, 10.85], [-6.2, 7.47, 11.09], [-6.2, 1.79, 11.38], [-8.27, 3.03, 12.04], [-8.27, 5.73, 13.33], [-6.2, 6.96, 14.04], [-6.2, 1.28, 14.28], [-8.27, 3.43, 14.52], [-6.2, 4.66, 15.22], [-6.2, 7.37, 16.52], [-6.2, 0.77, 17.22], [-8.27, 2.92, 17.46], [-6.2, 5.07, 17.7], [-8.27, 6.3, 18.41], [-6.2, 1.18, 19.7], [-8.27, 2.41, 20.41], [-6.2, 4.56, 20.65], [-8.27, 6.7, 20.88], [-8.27, 0.11, 21.59], [-8.27, 2.81, 22.88], [-6.19, 4.01, 23.62], [-8.25, 6.2, 23.75], [-8.24, 0.54, 24.08], [-6.19, 1.76, 24.83], [-6.22, 4.59, 26.06], [-8.25, 5.88, 26.59], [-8.3, 0.12, 27.06], [-6.18, 2.29, 27.44], [-8.39, 3.76, 27.75], [-4.14, 2.44, 7.5], [-2.07, 3.7, 7.62], [-4.14, 5.82, 7.94], [-4.14, 0.1, 8.07], [-2.07, 1.23, 8.97], [-2.07, 4.06, 10.12], [-4.14, 5.31, 10.85], [-2.07, 7.47, 11.09], [-2.07, 1.79, 11.38], [-4.13, 3.03, 12.04], [-4.13, 5.73, 13.33], [-2.07, 6.96, 14.04], [-2.07, 1.28, 14.28], [-4.13, 3.43, 14.52], [-2.07, 4.66, 15.22], [-2.07, 7.37, 16.52], [-2.07, 0.77, 17.22], [-4.13, 2.92, 17.46], [-2.07, 5.07, 17.7], [-4.13, 6.3, 18.41], [-2.07, 1.18, 19.7], [-4.13, 2.41, 20.41], [-2.07, 4.56, 20.65], [-4.13, 6.7, 20.88], [-4.13, 0.11, 21.59], [-4.13, 2.81, 22.88], [-2.08, 4.03, 23.68], [-4.16, 6.18, 23.89], [-4.15, 0.48, 24.1], [-2.05, 1.65, 24.7], [-2.16, 4.58, 26.13], [-4.23, 5.7, 27.03], [-2.17, 7.84, 27.13], [-2.04, 1.99, 27.15], [-4.0, 3.4, 28.03], [-0.0, 2.44, 7.5], [-10.34, 3.7, 7.62], [-0.01, 5.82, 7.94], [-0.01, 0.1, 8.07], [-10.34, 1.23, 8.97], [-10.33, 4.06, 10.12], [-0.0, 5.31, 10.85], [-10.34, 7.47, 11.09], [-10.34, 1.79, 11.38], [0.0, 3.03, 12.04], [0.0, 5.73, 13.33], [-10.33, 6.96, 14.04], [-10.33, 1.28, 14.28], [0.0, 3.43, 14.52], [-10.33, 4.66, 15.22], [-10.33, 7.37, 16.52], [-10.33, 0.77, 17.22], [0.0, 2.92, 17.46], [-10.33, 5.07, 17.7], [0.0, 6.3, 18.41], [-10.33, 1.18, 19.7], [0.0, 2.41, 20.41], [-10.33, 4.56, 20.65], [0.0, 6.7, 20.88], [0.0, 0.11, 21.59], [0.0, 2.81, 22.88], [-10.36, 4.09, 23.51], [-0.01, 6.19, 23.83], [0.03, 0.49, 24.02], [-10.32, 1.8, 24.7], [-10.3, 4.6, 25.94], [0.01, 5.67, 27.04], [-12.27, 0.05, 26.94], [-10.26, 2.27, 27.13], [0.0, 3.25, 27.29], [-4.15, 3.53, 52.2], [-4.7, 5.79, 52.99], [-6.05, 6.36, 50.76], [-2.47, 2.92, 50.56], [-3.78, 3.42, 48.52], [-4.62, 5.78, 48.59], [-6.07, 6.38, 46.49], [-2.48, 2.93, 46.48], [-3.76, 3.42, 44.42], [-4.58, 5.79, 44.42], [-6.07, 6.38, 42.35], [-2.48, 2.93, 42.35], [-3.76, 3.42, 40.28], [-4.58, 5.79, 40.29], [-6.07, 6.38, 38.22], [-2.48, 2.93, 38.22], [-3.76, 3.42, 36.15], [-4.58, 5.79, 36.15], [-6.14, 6.48, 34.14], [-2.38, 2.88, 34.2], [-3.7, 3.49, 32.27], [-4.5, 5.79, 32.23], [-6.12, 6.11, 30.28], [-2.66, 3.35, 30.12], [-10.86, 1.57, 52.2], [0.98, 3.83, 52.99], [-0.36, 4.41, 50.76], [-9.18, 0.96, 50.56], [-10.5, 1.46, 48.52], [-11.34, 3.82, 48.59], [-0.39, 4.43, 46.49], [-9.2, 0.97, 46.48], [-10.47, 1.47, 44.42], [-11.3, 3.83, 44.42], [-0.39, 4.43, 42.35], [-9.2, 0.97, 42.35], [-10.47, 1.47, 40.28], [-11.3, 3.83, 40.29], [-0.39, 4.43, 38.22], [-9.2, 0.97, 38.22], [-10.47, 1.47, 36.15], [-11.3, 3.83, 36.15], [-0.29, 4.38, 33.98], [-9.25, 1.05, 34.06], [-10.44, 1.37, 31.89], [-11.35, 3.77, 31.75], [-0.51, 4.86, 29.82], [-9.18, 0.63, 29.9], [-3.11, 7.44, 52.2], [-5.74, 1.87, 52.99], [-7.08, 2.45, 50.76], [-1.43, 6.84, 50.56], [-2.75, 7.33, 48.52], [-5.65, 1.87, 48.59], [-7.11, 2.47, 46.49], [-1.45, 6.85, 46.48], [-2.72, 7.34, 44.42], [-5.62, 1.87, 44.42], [-7.11, 2.47, 42.35], [-1.45, 6.85, 42.35], [-2.72, 7.34, 40.28], [-5.62, 1.87, 40.29], [-7.11, 2.47, 38.22], [-1.45, 6.85, 38.22], [-2.72, 7.34, 36.15], [-5.62, 1.87, 36.15], [-7.13, 2.54, 34.08], [-1.34, 6.8, 34.17], [-2.64, 7.36, 32.2], [-5.5, 1.85, 32.16], [-7.05, 2.09, 30.11], [-1.74, 7.13, 29.98], [-9.83, 5.48, 52.2], [2.01, 7.74, 52.99], [-1.4, 0.49, 50.76], [-8.15, 4.88, 50.56], [-9.46, 5.38, 48.52], [-10.3, 7.74, 48.59], [-1.42, 0.51, 46.49], [-8.16, 4.89, 46.48], [-9.44, 5.38, 44.42], [-10.27, 7.74, 44.42], [-1.42, 0.51, 42.35], [-8.16, 4.89, 42.35], [-9.44, 5.38, 40.28], [-10.27, 7.74, 40.29], [-1.42, 0.51, 38.22], [-8.16, 4.89, 38.22], [-9.44, 5.38, 36.15], [-10.27, 7.74, 36.15], [-1.32, 0.47, 34.0], [-8.22, 4.94, 34.07], [-9.47, 5.29, 31.94], [-10.3, 7.71, 31.77], [-1.82, 0.92, 30.1], [-8.08, 4.49, 30.08]], "largest_force_eV_per_A": 0.043}, "notes_on_the_results": {"warnings": ["In r²SCAN's narrower gaps the two crystals' bands overlap, so charge that passes between them may make the offsets too small."]}, "run_times": ["structure search with the learned potential PET-MAD and D3 (201 atoms): 406 s on 16 vCPUs (AMD EPYC).", "r²SCAN+rVV10 potentials and edges of a bulk crystal in our DFT code, 2 runs (4 to 5 atoms): 6 to 8 s each on 16 vCPUs (AMD EPYC, Intel Xeon).", "HSE06 band edges of a bulk crystal in our DFT code, 2 runs (4 to 5 atoms): 7 to 12 s each on 16 vCPUs (AMD EPYC, Intel Xeon).", "r²SCAN+rVV10 relaxation of a slab in our DFT code, 5 runs (96 to 201 atoms): 99 to 858 s each on 16 vCPUs (AMD EPYC, Intel Xeon).", "r²SCAN+rVV10 single point of a slab in our DFT code, 5 runs (96 to 201 atoms): 114 to 932 s each on 16 vCPUs (AMD EPYC, Intel Xeon)."]}